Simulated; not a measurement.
{"formula": "Sr3LaP3", "space_group": "P2_13", "property": "orbital make-up of the electronic states", "method": {"name": "r²SCAN+rVV10, with Löwdin's projections of the states", "program": "our DFT code", "known_error": "In our tests on 61 crystals, our DFT code and VASP agreed within 0.05 eV on a centre and 1 point on a share nine times in ten, but another choice of orbitals often changes a share by 10 to 60% of itself, and typically moves a centre by 0.1 eV, or by 0.3 for an early metal's d and 0.7 for a metal's p."}, "notes": ["Our DFT code projects the states on free atoms' orbitals, made orthogonal by Löwdin's method, and our own script averages over energy, so counts and shares are approximate.", "A shell's centre is the mean energy of the middle 80% of its filled states, over all its element's atoms, and its marks are the means around their 10% and 90% points. Its count includes its share of the bonds, so a formally empty shell has one too.", "Energies are from the valence-band top, and states are counted down to −12 eV, or −17 for La 5d and P 3p. A shell may have gaps between its marks, so its centre is a mean and needn't be a level. Weight in a distant band can pull a mark far out, and the centre too.", "The shares of the highest filled and the lowest empty state are means over any states that are degenerate with them. Those within 0.3 eV can differ, since a flatter band nearby can outweigh that state.", "The rest of the states lies in shells that aren't named, such as most elements' outer s, or in no orbital, as between the atoms. Most metals' empty p shells aren't projected on, so their neighbours' counts and shares take in part of that weight.", "The empty d shell of Sr is projected on for the shares, and not for the counts.", "The d shells of Sr and La are wide enough to take in part of the neighbours' states, so their weight in the filled states can be too high.", "The f shell of La is empty in the free atom, so its count is mixed in from other states, and its weight in the filled states depends much on the projection.", "r²SCAN puts the empty f levels of La too low, so their share of the lowest empty states can be too high.", "The remaining notes are on the crystal's structure and ground state.", "The gap in r²SCAN+rVV10 is typically 20 to 30% too narrow, by our tests."], "structure": {"cell": {"a": 9.18}, "sites": [["Sr", "4a", 0.0658, 0.0658, 0.0658], ["Sr", "4a", 0.5692, 0.5692, 0.5692], ["Sr", "4a", 0.8138, 0.8138, 0.8138], ["La", "4a", 0.3126, 0.3126, 0.3126], ["P", "12b", 0.0079, 0.2505, 0.3783]], "relaxed_in": "r²SCAN+rVV10", "starting_structure": "a guess, made by putting other elements into another crystal's structure, and relaxing or resizing it with learned potentials"}, "values": {"filled_shells": {"La 5d": {"electrons_per_atom": 2.1, "centre_eV": null, "lower_mark_eV": null, "upper_mark_eV": -0.8}, "La 4f": {"electrons_per_atom": 0.2, "centre_eV": -0.96, "lower_mark_eV": -3.6, "upper_mark_eV": -0.4}, "P 3p": {"electrons_per_atom": 4.6, "centre_eV": -1.27, "lower_mark_eV": -2.3, "upper_mark_eV": -0.5}}, "shares_within_0.3_eV_of_the_valence_band_top_percent": {"P 3p": 78, "Sr 4d": 11, "La 5d": 4, "La 4f": 4, "the rest": 3}, "shares_within_0.3_eV_of_the_conduction_band_bottom_percent": {"La 5d": 44, "Sr 4d": 41, "P 3p": 5, "La 4f": 4, "the rest": 7}, "shares_of_the_highest_filled_state_percent": {"P 3p": 86, "La 4f": 5, "Sr 4d": 4, "La 5d": 2, "the rest": 3}, "shares_of_the_lowest_empty_state_percent": {"Sr 4d": 49, "La 5d": 42, "P 3p": 2, "La 4f": 2, "the rest": 4}}, "ground_state": {"method": "r²SCAN+rVV10", "program": "our DFT code", "energy_above_hull_meV_per_atom": 7, "magnetic_order": "none"}, "notes_on_the_results": {"notes": ["Part of La 5d lies far down, among the s bands, which pull its lower mark down to −7.6 eV, and can pull its centre too, which comes out at −2.07 eV, so neither is given as a value.", "The remaining notes are on the crystal's structure and ground state.", "The crystal lies 7 meV per atom above another structure of this formula, one from our own calculations in space group R3c."]}, "run_times": {"this_property": ["Our DFT code, r²SCAN+rVV10 single point with density of states, 2 runs (28 atoms, 3×3×3 k-mesh, 6×6×6 k-mesh for the density of states): 88 to 90 s each on 16 vCPUs (AMD EPYC).", "Of these, the runs added for the analysis of the shells (methods run: r²SCAN+rVV10) used 24 vCPU-minutes.", "Of these, the runs added for the analysis of the band edges (methods run: r²SCAN+rVV10) used 23 vCPU-minutes.", "A calculation may also rest on runs that weren't added for it."]}}